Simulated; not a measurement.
{"formula": "Ca2ZnAs2", "space_group": "Ibam", "property": "Bader charges", "method": {"name": "r²SCAN, with Bader's analysis of the density", "program": "our DFT code", "known_error": "In our tests on over 100 crystals, our DFT code's and VASP's mean charges of an element differed by 0.01 e in the median, and by about 0.3 e at most, in perchlorates, where our DFT code's match a calculation with all the electrons."}, "notes": ["A Bader charge is not an oxidation state: in a salt it's usually smaller, and in an alloy it also counts how the atoms share the space.", "Our own script averages the atoms' charges, and gives any maximum of the density on a bond between two like atoms of a non-metal or metalloid to those atoms."], "structure": {"cell": {"a": 6.377, "b": 12.195, "c": 6.087}, "sites": [["Ca", "8j", 0.1915, 0.3609, 0], ["Zn", "4a", 0, 0, 0.25], ["As", "8j", 0.2233, 0.1176, 0]], "relaxed_in": "r²SCAN", "starting_structure": "a guess, made by putting other elements into another crystal's structure, and relaxing or resizing it with learned potentials"}, "values": {"mean_charges_e": {"Ca": 1.44, "Zn": 0.35, "As": -1.61}, "mean_basin_volumes_Å3": {"Ca": 14.7, "Zn": 14.2, "As": 37.4}}, "ground_state": {"method": "r²SCAN", "program": "our DFT code", "energy_above_hull_meV_per_atom": 37, "magnetic_order": "none"}, "notes_on_the_results": {"notes": ["The remaining notes are on the crystal's structure and ground state.", "The crystal lies 37 meV per atom above another structure of this formula, one built by analogy with a form of Ca₂CdAs₂, in space group Cmc2_1.", "At its size, the gap in r²SCAN is typically 20 to 40% too narrow, by our tests, and can be under half the real one."]}, "run_times": {"this_property": ["Our DFT code, r²SCAN single point with Bader charges (10 atoms, 180 k-points): 17 s on 4 vCPUs (AMD EPYC)."]}}